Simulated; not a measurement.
{"material": "I4/mmm Ba₂ZnN₂(001) on Fm-3m CrN(100)", "family": "junctions of semiconductors and insulators", "design": {"substrate": "CrN", "film": "Ba2ZnN2", "fit": 1}, "method": "Our DFT code. r²SCAN+rVV10 with PAW at 480 eV and a dipole correction, on two stoichiometric slabs that meet at one interface, in vacuum. A metal's slab is about 12 Å thick, and another's about 18 to 22 Å, or less in the densest crystals. The learned potential PET-MAD, with D3, thins the strained film, relaxes each slab's far face, and searches the placings of a few stored endings. It moves a magnetic metal, and some other magnets, only as a whole, and those thin as a usual metal does. For up to three pairs of endings, DFT then relaxes up to 6 Å on each side of the interface, with the rest of the film rigid, and the same atoms of each slab alone. The values are those of the pair with the highest work of separation less the cost of its two cuts, which is the potential's less what the bare slabs gain in DFT. Band edges are the unstrained bulk crystals' in HSE06, plus spin–orbit shifts from r²SCAN in VASP where an element is as heavy as Cu (in a magnet, only with Se, Br, Te or I). They are lined up by the atoms' potentials in each slab's middle, and followed to the interface along any field there. Where a metal's carriers enter r²SCAN's own bands, they are read just behind the relaxed atoms. The crystals were relaxed once beforehand in VASP's r²SCAN+rVV10, and PET-MAD ranked their faces.", "check_against_measurements": {"summary": "The valence offsets were compared with published measurements on 103 pairs, whatever face was measured, and the conduction offsets on 40, many of them derived from measured gaps. They were 0.91 and 0.93 eV off (root mean square). Half of the valence offsets were within 0.38 eV, but 19 missed by over 1 eV, and the worst by 3.9 eV. Sorted afterwards, those with a face that is said to be made neutral by a partly filled plane, or with a warning of a field, did no better than predicting no change, and those with a gap of over 6 eV were about 1.2 eV off. The work and the dipole are unchecked. About a fifth of the library was added after this comparison: most of its magnets, ordered alloys and semimetals, every crystal of over 24 atoms, and those with Pr, Nd or a noble gas.", "properties": {"valence offset": {"bar": "missed, with a mean error in a change of 0.92 eV, against a bar of 0.35 and 1.76 for predicting no change", "least_change_taken_as_resolved": "0.95 eV"}, "conduction offset": {"bar": "missed, with a mean error in a change of 0.70 eV, against a bar of 0.35 and 1.42 for predicting no change", "least_change_taken_as_resolved": "0.95 eV"}}}, "known_limit": "Our DFT code often warns that a k-mesh, which is shifted off Γ, lacks the crystal's symmetry. For 107 bulk crystals with that warning, the HSE06 gaps were within 0.1 eV of VASP's. Its effect on the slabs is untested.", "no_result": "The electrons did not reach self-consistency.", "run_times": ["structure search with the learned potential PET-MAD and D3 (128 atoms): 177 s on 16 vCPUs (AMD EPYC).", "r²SCAN+rVV10 potentials and edges of a bulk crystal in our DFT code, 2 runs (4 to 5 atoms): 5 s each on 16 vCPUs (AMD EPYC).", "HSE06 band edges of a bulk crystal in our DFT code, 2 runs (4 to 5 atoms): 9 to 26 s each on 16 vCPUs (Intel Xeon).", "r²SCAN+rVV10 relaxation of a slab in our DFT code, 2 runs (40 to 128 atoms): 565 to 13,130 s each on 16 vCPUs (AMD EPYC, Intel Xeon).", "r²SCAN+rVV10 relaxation of a slab in our DFT code (88 atoms): 1,243 s on 16 vCPUs (AMD EPYC).", "r²SCAN+rVV10 single point of a slab in our DFT code (40 atoms): 83 s on 16 vCPUs (AMD EPYC).", "r²SCAN+rVV10 single point of a slab in our DFT code (88 atoms): 57 s on 16 vCPUs (AMD EPYC)."]}